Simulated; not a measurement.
{"material": "P-3m1 Ti₂O(0001) on R-3m YOF(0001)", "family": "metals on semiconductors and insulators", "design": {"substrate": "YOF", "film": "Ti2O", "fit": 1}, "method": "One abrupt interface between two stoichiometric slabs in vacuum, at 0 K, with the film strained to the substrate. Indices are on the axes of each space group's standard setting. Each crystal was relaxed beforehand in r²SCAN+rVV10 in VASP. The learned potential PET-MAD ranked its faces and endings, and with D3 chose the arrangement, and but for magnetic metals and some other magnets set the film's thinning and inner displacements and each slab's far face, which DFT holds as they are. r²SCAN+rVV10 in our DFT code (PAW, 480 eV, dipole correction) relaxed up to 6 Å on each side of the interface, and the same atoms of each slab alone, for up to three pairs of endings. The values are those of the pair with the highest work of separation less the cost of its two cuts, which is the potential's less what the bare slabs gain in DFT. Band edges are those of the unstrained bulk crystals in HSE06, plus any spin–orbit shift from r²SCAN in VASP, lined up by the atoms' potentials in each slab's middle, and followed to the interface along any field there.", "check_against_measurements": {"summary": "The barriers were compared with published measurements on 249 pairs, whatever face was measured and with a pair's two barriers related by its measured gap, and were 0.45 eV off for electrons and 0.53 for holes (root mean square), with the largest misses on wide gaps. Their differences between two substrates under one metal beat predicting none, though for electrons only narrowly without the gaps of over 5 eV, but those between two metals on one substrate didn't: they were 0.44 eV off against 0.38, though 70% of those measured at 0.2 eV or more had the right sign. The works were compared with those of 62 pairs, mostly from liquid drops on ceramics or glass and then raised by 28% (the median by which the solid metals' calculated surface energies exceed their liquids' measured surface tensions), and were 0.76 J/m² too high on average, most of all on nitrides, SiC and diamond, and their differences were worse than predicting none (1.04 against 0.54 J/m²). The dipole is unchecked. Where two metals' barriers were calculated to differ by 0.65 eV or more, the measured difference was typically a third of that, so a ranking of metals is the calculation's, and may not hold in real contacts. The 25 electron barriers that were calculated at 0.6 eV or less, with 1.5 eV or more for holes, were 0.5 eV too low on average. About a fifth of the library was added after this comparison: most of its magnets, ordered alloys and semimetals, every crystal of over 24 atoms, and those with Pr, Nd or a noble gas. Eleven electron barriers with those metals, seven of them Cr's, were then 0.77 eV off, or 0.43 without Cr on BN, which was 2.2 eV too low. Three more were stopped unfinished.", "properties": {"electron barrier": {"bar": "missed, with an error in a change of substrate of 0.63 eV, against a bar of 0.40 and 1.31 for predicting no change", "least_change_taken_as_resolved": "0.65 eV"}, "hole barrier": {"bar": "missed, with an error in a change of substrate of 0.80 eV, against a bar of 0.40 and 1.71 for predicting no change", "least_change_taken_as_resolved": "0.8 eV"}}, "failed": {"a barrier's change between two metals on one substrate": "an error of 0.44 eV, against a bar of 0.40 and 0.38 for predicting no change", "work of separation": "an error in a change of 1.04 J/m², against a bar of 0.45 and 0.54 for predicting no change"}}, "known_limit": "Against measurements of liquid metals on crystals with a gap, this method's works of separation did worse than predicting no change. They are those of ideal, clean faces, and can be many times the measured ones, above all on diamond, SiC and nitrides. Our DFT code often warns that a k-mesh, which is shifted off Γ, lacks the crystal's symmetry. For 107 bulk crystals with that warning, the HSE06 gaps were within 0.1 eV of VASP's. Its effect on the slabs is untested.", "warnings": ["Nothing tests how far the two crystals would react in time, or whether this interface could be grown. Other faces, endings or oxygen contents can give very different values."], "caution": "Some of these results are doubtful; see the notes after them.", "substrate": {"formula": "YOF", "space_group": "R-3m", "lattice_lengths_A": [3.786, 3.786, 18.832], "face": "(0001)", "cells_in_the_ending": 1, "outer_planes_before_relaxing": "F, Y at 1.0 Å, O at 1.6 Å", "on_the_relaxed_bare_face": "each element's outermost atom lies at a depth of 0.0 Å for F, 1.1 Å for Y and 1.6 Å for O", "hse06_gap_eV": 6.66, "r2scan_rvv10_gap_without_spin_orbit_coupling_eV": 5.47, "spin_orbit_coupling_included": true, "bare_ionisation_energy_eV": 7.53, "bare_electron_affinity_eV": 0.87}, "film": {"formula": "Ti2O", "space_group": "P-3m1", "lattice_lengths_A": [2.948, 2.948, 4.814], "face": "(0001)", "cells_in_the_ending": 1, "outer_planes_before_relaxing": "Ti, Ti at 2.2 Å", "on_the_relaxed_bare_face": "each element's outermost atom lies at a depth of 0.0 Å for Ti and 3.6 Å for O", "note": "The lattice lengths are the unstrained crystal's, and the bare levels the strained film's.", "bare_work_function_eV": 4.81}, "fit": "7 cells of Ti₂O(0001) on 4 of YOF(0001), with [1-540] along [1-210], in 49.7 Å² and 135 atoms; the film is strained by −2.9% and −2.9% in the plane and +2.1% along its normal", "values": {"electron_barrier_eV": 1.61, "hole_barrier_eV": 5.05, "work_of_separation_J_per_m2": 0.98, "shortest_distance_across_A": 2.1, "interface_dipole_eV": 2.33}, "standard_errors": {}, "definitions": {"electron_barrier_eV": "The substrate's conduction edge less the Fermi level.", "hole_barrier_eV": "The Fermi level less the substrate's valence edge.", "work_of_separation_J_per_m2": "The energy to part the interface into two relaxed slabs, with the film still strained.", "shortest_distance_across_A": "The shortest distance between an atom of the substrate and one of the film.", "interface_dipole_eV": "How far joining raises the film's levels against the substrate's, from where a common vacuum level puts them."}, "search": ["the learned potential PET-MAD, with D3's dispersion, relaxed 32 placings of 2 pairs of endings, and has a work of separation of 1.46 J/m² for this one", "YOF ends, before relaxing and in one cell of its face, in F, Y at 1.0 Å, O at 1.6 Å", "Ti₂O ends, before relaxing and in one cell of its face, in Ti, Ti at 2.2 Å"], "other_endings": ["in the same DFT with Ti₂O ending in O, Ti at 1.3 Å, which ranks 0.62 J/m² behind: electron barrier 4.01 eV, hole barrier 2.65 eV, dipole +0.78 eV and work of separation 0.39 J/m², with a bare work function of 5.67 eV for Ti₂O and Ti–F nearest across (its joined cell's furthest atom, of Ti, moved 0.96 Å)"], "bonding": "shortest distance across 2.10 Å (Ti–F, the film's atom first); contacts within 1.17 times their covalent radii and 0.7 Å of both atoms' shortest: Ti–F 16.1 per nm² at 2.10–2.51 Å, Ti–Y 2.0 per nm² at 3.38 Å", "structure": {"cell_A": [[7.572, 0.0, 0.0], [-3.786, 6.558, 0.0], [0.0, 0.0, 46.08]], "symbols": "F Y O O Y F F Y O O Y F F Y O O Y F F Y O O Y F F Y O O Y F F Y O O Y F F Y O O Y F F Y O O Y F F Y O O Y F F Y O O Y F F Y O O Y F F Y O O Y F O Ti Ti O Ti Ti O Ti Ti O Ti Ti O Ti Ti O Ti Ti O Ti Ti O Ti Ti O Ti Ti O Ti Ti O Ti Ti O Ti Ti O Ti Ti O Ti Ti O Ti Ti O Ti Ti O Ti Ti O Ti Ti O Ti Ti O Ti Ti O Ti Ti", "substrate_atoms": 72, "positions_from_the_learned_potential_A": [[1.9, 1.1, 6.63], [0.0, 2.19, 7.69], [0.0, 0.0, 8.26], [0.0, 2.19, 9.94], [5.68, 3.28, 10.51], [1.89, 1.09, 11.57], [1.89, 3.28, 12.92], [1.89, 1.09, 13.97], [0.0, 2.19, 14.52], [1.89, 1.09, 16.24], [0.0, 2.19, 16.8], [0.0, 0.0, 17.84], [0.01, 2.19, 19.26], [-1.89, 3.27, 20.19], [1.88, 1.09, 20.87], [1.92, 3.3, 22.61], [1.85, 1.1, 23.11], [0.01, 2.27, 24.05], [0.0, 4.38, 6.63], [-1.89, 5.46, 7.69], [-1.89, 3.28, 8.26], [-1.89, 5.47, 9.94], [7.57, 0.0, 10.51], [0.0, 4.37, 11.57], [-0.0, 6.56, 12.92], [0.0, 4.37, 13.97], [-1.89, 5.46, 14.52], [-0.0, 4.37, 16.24], [-1.89, 5.46, 16.8], [-1.89, 3.28, 17.84], [-1.89, 5.48, 19.25], [7.56, 0.01, 20.22], [0.01, 4.39, 20.82], [3.79, 0.03, 22.68], [-0.05, 4.36, 23.04], [-2.0, 5.15, 24.28], [5.68, 1.1, 6.63], [3.79, 2.19, 7.69], [3.79, 0.0, 8.26], [3.79, 2.19, 9.94], [1.89, 3.28, 10.51], [5.68, 1.09, 11.57], [5.68, 3.28, 12.92], [5.68, 1.09, 13.97], [3.79, 2.19, 14.52], [5.68, 1.09, 16.24], [3.79, 2.19, 16.8], [3.79, 0.0, 17.84], [3.78, 2.18, 19.26], [1.89, 3.28, 20.22], [5.67, 1.07, 20.83], [5.68, 3.25, 22.47], [5.69, 1.13, 23.09], [4.09, 2.56, 24.57], [3.79, 4.38, 6.63], [1.89, 5.46, 7.69], [1.89, 3.28, 8.26], [1.89, 5.47, 9.94], [3.79, 0.0, 10.51], [3.79, 4.37, 11.57], [3.79, 6.56, 12.92], [3.79, 4.37, 13.97], [1.89, 5.46, 14.52], [3.79, 4.37, 16.24], [1.89, 5.46, 16.8], [1.89, 3.28, 17.84], [1.89, 5.47, 19.25], [3.78, 0.01, 20.23], [3.78, 4.38, 20.78], [3.76, 6.54, 22.62], [3.83, 4.35, 22.96], [2.68, 5.03, 24.93], [4.0, 0.38, 39.45], [-0.87, 5.69, 38.53], [2.38, 0.69, 36.17], [4.01, 0.38, 34.86], [-0.86, 5.69, 33.52], [2.38, 0.69, 31.28], [4.01, 0.39, 29.97], [-0.85, 5.68, 28.69], [2.31, 0.65, 26.6], [1.84, 2.25, 39.45], [0.75, 1.0, 38.53], [0.22, 2.56, 36.17], [1.84, 2.25, 34.86], [0.76, 1.0, 33.52], [0.22, 2.56, 31.28], [1.84, 2.26, 29.95], [0.73, 1.02, 28.66], [0.2, 2.47, 26.06], [-2.49, 6.0, 39.45], [4.0, 4.75, 38.53], [3.46, 6.31, 36.17], [-2.48, 6.0, 34.86], [4.0, 4.75, 33.52], [3.46, 6.31, 31.27], [-2.51, 5.99, 29.93], [4.03, 4.74, 28.51], [3.39, 6.42, 26.39], [-0.33, 4.12, 39.45], [-1.41, 2.87, 38.53], [-1.94, 4.43, 36.17], [-0.32, 4.12, 34.86], [-1.4, 2.88, 33.52], [-1.94, 4.44, 31.27], [-0.3, 4.11, 29.94], [-1.37, 2.89, 28.6], [-1.67, 4.54, 26.24], [6.7, 1.31, 39.45], [5.62, 0.06, 38.53], [5.09, 1.62, 36.17], [6.71, 1.31, 34.86], [5.63, 0.07, 33.52], [5.09, 1.64, 31.28], [6.69, 1.33, 29.96], [5.62, 0.07, 28.66], [5.06, 1.73, 26.43], [2.38, 5.06, 39.45], [1.3, 3.81, 38.53], [0.76, 5.37, 36.17], [2.38, 5.06, 34.86], [1.3, 3.81, 33.52], [0.77, 5.37, 31.28], [2.4, 5.04, 29.9], [1.3, 3.78, 28.58], [0.83, 5.41, 26.43], [4.54, 3.19, 39.45], [3.46, 1.94, 38.53], [2.92, 3.5, 36.17], [4.55, 3.19, 34.86], [3.46, 1.94, 33.52], [2.93, 3.5, 31.27], [4.56, 3.22, 29.92], [3.47, 1.94, 28.67], [2.86, 3.38, 26.3]], "relaxed_positions_A": [[1.9, 1.1, 6.63], [0.0, 2.19, 7.69], [0.0, 0.0, 8.26], [0.0, 2.19, 9.94], [5.68, 3.28, 10.51], [1.89, 1.09, 11.57], [1.89, 3.28, 12.92], [1.89, 1.09, 13.97], [0.0, 2.19, 14.52], [1.89, 1.09, 16.24], [0.0, 2.19, 16.8], [0.0, 0.0, 17.84], [0.01, 2.19, 19.2], [-1.9, 3.26, 20.21], [1.86, 1.09, 20.86], [1.94, 3.32, 22.57], [1.83, 1.05, 23.18], [-0.01, 2.28, 23.95], [0.0, 4.38, 6.63], [-1.89, 5.46, 7.69], [-1.89, 3.28, 8.26], [-1.89, 5.47, 9.94], [7.57, 0.0, 10.51], [0.0, 4.37, 11.57], [0.0, 6.56, 12.92], [0.0, 4.37, 13.97], [-1.89, 5.46, 14.52], [0.0, 4.37, 16.24], [-1.89, 5.46, 16.8], [-1.89, 3.28, 17.84], [-1.89, 5.48, 19.2], [7.56, 0.01, 20.23], [-0.02, 4.37, 20.82], [3.82, 0.03, 22.55], [-0.07, 4.38, 23.08], [-1.94, 5.39, 24.02], [5.68, 1.1, 6.63], [3.79, 2.19, 7.69], [3.79, 0.0, 8.26], [3.79, 2.19, 9.94], [1.89, 3.28, 10.51], [5.68, 1.09, 11.57], [5.68, 3.28, 12.92], [5.68, 1.09, 13.97], [3.79, 2.19, 14.52], [5.68, 1.09, 16.24], [3.79, 2.19, 16.8], [3.79, 0.0, 17.84], [3.76, 2.18, 19.21], [1.88, 3.27, 20.27], [5.68, 1.09, 20.77], [5.62, 3.22, 22.47], [5.69, 1.11, 23.11], [4.62, 3.23, 25.03], [3.79, 4.38, 6.63], [1.89, 5.46, 7.69], [1.89, 3.28, 8.26], [1.89, 5.47, 9.94], [3.79, 0.0, 10.51], [3.79, 4.37, 11.57], [3.79, 6.56, 12.92], [3.79, 4.37, 13.97], [1.89, 5.46, 14.52], [3.79, 4.37, 16.24], [1.89, 5.46, 16.8], [1.89, 3.28, 17.84], [1.88, 5.45, 19.21], [3.78, 0.01, 20.26], [3.79, 4.38, 20.76], [3.69, 6.52, 22.54], [3.82, 4.37, 23.01], [2.7, 5.01, 24.97], [4.04, 0.35, 39.43], [-0.82, 5.66, 38.51], [2.43, 0.66, 36.15], [4.05, 0.35, 34.84], [-0.82, 5.66, 33.5], [2.42, 0.66, 31.28], [4.05, 0.35, 29.97], [-0.82, 5.67, 28.62], [2.36, 0.66, 26.49], [1.88, 2.22, 39.43], [0.8, 0.97, 38.51], [0.26, 2.53, 36.15], [1.89, 2.22, 34.84], [0.8, 0.97, 33.5], [0.26, 2.53, 31.28], [1.89, 2.24, 29.94], [0.79, 1.01, 28.62], [0.28, 2.41, 26.03], [-2.45, 5.97, 39.43], [4.04, 4.72, 38.51], [3.51, 6.28, 36.15], [-2.44, 5.97, 34.84], [4.05, 4.72, 33.5], [3.51, 6.27, 31.27], [-2.46, 5.96, 29.93], [4.07, 4.72, 28.5], [3.43, 6.41, 26.42], [-0.28, 4.09, 39.43], [-1.36, 2.85, 38.51], [-1.9, 4.4, 36.15], [-0.28, 4.1, 34.84], [-1.36, 2.85, 33.5], [-1.9, 4.41, 31.27], [-0.28, 4.09, 29.93], [-1.32, 2.85, 28.56], [-1.74, 4.42, 26.32], [6.75, 1.28, 39.43], [5.67, 0.04, 38.51], [5.13, 1.59, 36.15], [6.75, 1.28, 34.84], [5.67, 0.04, 33.5], [5.13, 1.6, 31.28], [6.75, 1.29, 29.95], [5.66, 0.02, 28.64], [5.09, 1.6, 26.48], [2.42, 5.03, 39.43], [1.34, 3.78, 38.51], [0.8, 5.34, 36.15], [2.43, 5.03, 34.84], [1.34, 3.78, 33.5], [0.81, 5.34, 31.27], [2.44, 5.01, 29.92], [1.33, 3.76, 28.56], [0.82, 5.32, 26.42], [4.58, 3.16, 39.43], [3.5, 1.91, 38.51], [2.97, 3.47, 36.15], [4.59, 3.16, 34.84], [3.51, 1.91, 33.5], [2.97, 3.47, 31.28], [4.6, 3.18, 29.92], [3.52, 1.92, 28.64], [2.91, 3.37, 26.36]], "largest_force_eV_per_A": 0.034}, "notes_on_the_results": {"warnings": ["The joined cell has rearranged, moving an atom of F in YOF by 1.6 Å, and another search could end elsewhere.", "The crystals have begun to react or mix, and the values include that. These atoms have lost at least half of their shortest bonds to their own crystal, and are bonded to the other: 1 F of YOF (from Y to Ti)."]}, "run_times": ["structure search with the learned potential PET-MAD and D3 (135 atoms): 244 s on 16 vCPUs (AMD EPYC).", "r²SCAN+rVV10 potentials and edges of a bulk crystal in our DFT code (6 atoms): 11 s on 16 vCPUs (AMD EPYC).", "HSE06 band edges of a bulk crystal in our DFT code (6 atoms): 9 s on 16 vCPUs (AMD EPYC).", "r²SCAN+rVV10 relaxation of a slab in our DFT code, 7 runs (63 to 135 atoms): 42 to 3,882 s each on 16 vCPUs (AMD EPYC, Intel Xeon).", "r²SCAN+rVV10 single point of a slab in our DFT code, 2 runs (135 atoms): 283 to 398 s each on 60 vCPUs (Intel Xeon).", "r²SCAN+rVV10 single point of a slab in our DFT code, 3 runs (63 to 72 atoms): 40 to 259 s each on 16 vCPUs (AMD EPYC, Intel Xeon)."]}